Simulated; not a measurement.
{"material": "C2/m In₂Ge₂O₇(010) on P4₂/mnm GeO₂(100)", "family": "junctions of semiconductors and insulators", "design": {"substrate": "GeO2", "film": "In2Ge2O7", "fit": 1}, "method": "One abrupt interface between two stoichiometric slabs in vacuum, at 0 K, with the film strained to the substrate. Indices are on the axes of each space group's standard setting. Each crystal was relaxed beforehand in r²SCAN+rVV10 in VASP. The learned potential PET-MAD ranked its faces and endings, and with D3 chose the arrangement, and but for magnetic metals and some other magnets set the film's thinning and inner displacements and each slab's far face, which DFT holds as they are. r²SCAN+rVV10 in our DFT code (PAW, 480 eV, dipole correction) relaxed up to 6 Å on each side of the interface, and the same atoms of each slab alone, for up to three pairs of endings. The values are those of the pair with the highest work of separation less the cost of its two cuts, which is the potential's less what the bare slabs gain in DFT. Band edges are those of the unstrained bulk crystals in HSE06, plus any spin–orbit shift from r²SCAN in VASP, lined up by the atoms' potentials in each slab's middle, and followed to the interface along any field there.", "check_against_measurements": {"summary": "The valence offsets were compared with published measurements on 103 pairs, whatever face was measured, and the conduction offsets on 40, many of them derived from measured gaps. They were 0.91 and 0.93 eV off (root mean square). Half of the valence offsets were within 0.38 eV, but 19 missed by over 1 eV, and the worst by 3.9 eV. Sorted afterwards, those with a face that is said to be made neutral by a partly filled plane, or with a warning of a field, did no better than predicting no change, and those with a gap of over 6 eV were about 1.2 eV off. The work and the dipole are unchecked. About a fifth of the library was added after this comparison: most of its magnets, ordered alloys and semimetals, every crystal of over 24 atoms, and those with Pr, Nd or a noble gas.", "properties": {"valence offset": {"bar": "missed, with a mean error in a change of 0.92 eV, against a bar of 0.35 and 1.76 for predicting no change", "least_change_taken_as_resolved": "0.95 eV"}, "conduction offset": {"bar": "missed, with a mean error in a change of 0.70 eV, against a bar of 0.35 and 1.42 for predicting no change", "least_change_taken_as_resolved": "0.95 eV"}}}, "warnings": ["Nothing tests how far the two crystals would react in time, or whether this interface could be grown. Other faces, endings or oxygen contents can give very different values."], "substrate": {"formula": "GeO2", "space_group": "P4_2/mnm", "lattice_lengths_A": [4.4, 4.4, 2.875], "face": "(100)", "cells_in_the_ending": 1, "outer_planes_before_relaxing": "O, Ge at 0.9 Å, O at 1.7 Å, O at 2.2 Å", "on_the_relaxed_bare_face": "each element's outermost atom lies at a depth of 0.0 Å for O and 1.0 Å for Ge", "hse06_gap_eV": 3.75, "r2scan_rvv10_gap_without_spin_orbit_coupling_eV": 2.51, "spin_orbit_coupling_included": true, "bare_ionisation_energy_eV": 9.56, "bare_electron_affinity_eV": 5.81}, "film": {"formula": "In2Ge2O7", "space_group": "C2/m", "lattice_lengths_A": [6.693, 8.808, 4.938], "face": "(010)", "cells_in_the_ending": 1, "outer_planes_before_relaxing": "InO₂, Ge₂O₃ at 1.7 Å", "on_the_relaxed_bare_face": "each element's outermost atom lies at a depth of 0.0 Å for O, 0.2 Å for In and 1.5 Å for Ge", "note": "The lattice lengths are the unstrained crystal's, and the bare levels the strained film's.", "hse06_gap_eV": 3.88, "r2scan_rvv10_gap_without_spin_orbit_coupling_eV": 2.72, "spin_orbit_coupling_included": true, "bare_ionisation_energy_eV": 8.19, "bare_electron_affinity_eV": 4.31}, "fit": "2 cells of In₂Ge₂O₇(010) on 5 of GeO₂(100), with [101] along [012], in 63.2 Å² and 230 atoms; the film is strained by +1.6% and −3.6% in the plane and +2.0% along its normal", "values": {"valence_offset_eV": 0.43, "conduction_offset_eV": 0.56, "work_of_separation_J_per_m2": 0.68, "shortest_distance_across_A": 1.82, "interface_dipole_eV": -0.93, "alignment": "staggered (type II), with the lower conduction edge in GeO₂ and the higher valence edge in In₂Ge₂O₇"}, "standard_errors": {}, "definitions": {"valence_offset_eV": "The film's valence edge less the substrate's.", "conduction_offset_eV": "The film's conduction edge less the substrate's.", "work_of_separation_J_per_m2": "The energy to part the interface into two relaxed slabs, with the film still strained.", "shortest_distance_across_A": "The shortest distance between an atom of the substrate and one of the film.", "interface_dipole_eV": "How far joining raises the film's levels against the substrate's, from where a common vacuum level puts them."}, "search": ["the learned potential PET-MAD, with D3's dispersion, relaxed 32 placings, and has a work of separation of 0.56 J/m² for this one", "GeO₂ ends, before relaxing and in one cell of its face, in O, Ge at 0.9 Å, O at 1.7 Å, O at 2.2 Å", "In₂Ge₂O₇ ends, before relaxing and in one cell of its face, in InO₂, Ge₂O₃ at 1.7 Å"], "other_endings": [], "bonding": "shortest distance across 1.82 Å (O–Ge, the film's atom first); contacts within 1.17 times their covalent radii and 0.7 Å of both atoms' shortest: O–Ge 3.2 per nm² at 1.82–2.03 Å, In–O 4.7 per nm² at 1.99–2.21 Å", "structure": {"cell_A": [[-5.751, 4.4, 0.0], [-2.875, -8.799, 0.0], [0.0, 0.0, 53.76]], "symbols": "O Ge O O Ge O O Ge O O Ge O O Ge O O Ge O O Ge O O Ge O O Ge O O Ge O O Ge O O Ge O O Ge O O Ge O O Ge O O Ge O O Ge O O Ge O O Ge O O Ge O O Ge O O Ge O O Ge O O Ge O O Ge O O Ge O O Ge O O Ge O O Ge O O Ge O O Ge O O Ge O O Ge O O Ge O O Ge O O Ge O O Ge O O Ge O O Ge O O Ge O In O O Ge Ge O O O O O In In O O Ge Ge O O O O O In In O O Ge Ge O O O O O In In O O Ge Ge O O O O O In In O O Ge Ge O O O O O In In O O Ge Ge O O O O O In In O O Ge Ge O O O O O In In O O Ge Ge O O O O O In In O O Ge Ge O O O O O In In O O Ge Ge O O O O O In", "substrate_atoms": 120, "positions_from_the_learned_potential_A": [[-5.75, -2.8, 7.04], [-4.31, -2.27, 8.01], [-5.75, -1.2, 8.78], [-4.31, -3.48, 9.4], [-5.75, -4.4, 10.21], [-4.31, -0.85, 11.05], [-5.75, -3.05, 11.56], [-4.31, -2.2, 12.41], [-5.75, -1.34, 13.27], [-4.31, -3.54, 13.76], [-5.75, -4.4, 14.61], [-4.31, -0.86, 15.47], [-5.75, -3.06, 15.96], [-4.31, -2.2, 16.81], [-5.75, -1.34, 17.67], [-4.31, -3.54, 18.16], [-5.75, -4.4, 19.01], [-4.31, -0.88, 19.83], [-5.76, -3.09, 20.39], [-4.29, -2.22, 21.17], [-5.72, -1.26, 21.94], [-4.3, -3.36, 22.67], [-5.73, -4.36, 23.15], [-4.21, -0.68, 24.32], [-5.75, 1.6, 7.04], [-4.31, 2.12, 8.01], [-5.75, 3.2, 8.78], [-4.31, 0.92, 9.4], [-5.75, 0.0, 10.21], [-7.19, -5.25, 11.05], [-5.75, 1.34, 11.56], [-4.31, 2.2, 12.41], [-5.75, 3.06, 13.27], [-4.31, 0.86, 13.76], [-5.75, -0.0, 14.61], [-7.19, -5.26, 15.47], [-5.75, 1.34, 15.96], [-4.31, 2.2, 16.81], [-5.75, 3.06, 17.67], [-4.31, 0.86, 18.16], [-5.75, -0.0, 19.01], [-7.2, -5.27, 19.84], [-5.77, 1.31, 20.42], [-4.37, 2.24, 21.22], [-5.74, 3.15, 22.08], [-4.34, 1.01, 22.65], [-5.72, -0.21, 23.41], [-7.05, -4.99, 24.27], [-2.88, -2.8, 7.04], [-1.44, -2.27, 8.01], [-2.88, -1.2, 8.78], [-1.44, -3.48, 9.4], [-2.88, -4.4, 10.21], [-1.44, -0.85, 11.05], [-2.88, -3.05, 11.56], [-1.44, -2.2, 12.41], [-2.88, -1.34, 13.27], [-1.44, -3.54, 13.76], [-2.88, -4.4, 14.61], [-1.44, -0.86, 15.47], [-2.88, -3.06, 15.96], [-1.44, -2.2, 16.81], [-2.88, -1.34, 17.67], [-1.44, -3.54, 18.16], [-2.88, -4.4, 19.01], [-1.43, -0.86, 19.87], [-2.84, -3.09, 20.41], [-1.4, -2.18, 21.3], [-2.88, -1.26, 21.98], [-1.43, -3.43, 22.87], [-2.79, -4.6, 23.67], [-1.51, -0.83, 24.15], [-2.88, 1.6, 7.04], [-4.31, -6.67, 8.01], [-5.75, -5.6, 8.78], [-1.44, 0.92, 9.4], [-2.88, 0.0, 10.21], [-4.31, -5.25, 11.05], [-2.88, 1.34, 11.56], [-4.31, -6.6, 12.41], [-5.75, -5.74, 13.27], [-1.44, 0.86, 13.76], [-2.88, -0.0, 14.61], [-4.31, -5.26, 15.47], [-2.88, 1.34, 15.96], [-4.31, -6.6, 16.81], [-5.75, -5.74, 17.67], [-1.44, 0.86, 18.16], [-2.88, -0.0, 19.01], [-4.31, -5.26, 19.85], [-2.89, 1.32, 20.41], [-4.31, -6.59, 21.21], [-5.76, -5.67, 21.95], [-1.46, 1.05, 22.75], [-2.91, 0.01, 23.26], [-4.45, -5.16, 24.25], [-2.88, -7.2, 7.04], [-7.19, -2.27, 8.01], [-2.88, -5.6, 8.78], [-7.19, -3.48, 9.4], [-2.88, -8.8, 10.21], [-7.19, -0.85, 11.05], [-2.88, -7.45, 11.56], [-7.19, -2.2, 12.41], [-2.88, -5.74, 13.27], [-7.19, -3.54, 13.76], [0.0, 0.0, 14.61], [-7.19, -0.86, 15.47], [-2.88, -7.46, 15.96], [-7.19, -2.2, 16.81], [-2.88, -5.74, 17.67], [-7.19, -3.54, 18.16], [0.0, 0.0, 19.01], [-7.19, -0.87, 19.85], [-2.89, -7.45, 20.39], [-7.21, -2.15, 21.21], [-2.9, -5.65, 22.06], [-7.21, -3.35, 22.63], [-2.86, -8.58, 23.75], [-7.05, -1.05, 24.24], [-5.97, -4.01, 46.52], [-2.28, -3.74, 46.72], [-5.35, -2.08, 46.72], [-4.73, -1.31, 45.27], [-2.91, -4.51, 45.27], [-3.1, -6.21, 45.68], [-3.04, -1.7, 44.95], [-4.59, -4.11, 44.95], [-5.55, -1.74, 43.77], [-2.09, -4.08, 43.77], [-5.97, -4.01, 43.35], [-2.38, 1.49, 42.34], [-2.86, -0.68, 42.06], [-4.77, -5.13, 42.06], [-3.93, -4.64, 40.62], [-3.71, -1.18, 40.62], [-3.82, -2.91, 40.61], [-2.25, -5.12, 40.62], [-5.38, -0.7, 40.62], [-4.73, -5.12, 39.14], [-2.9, -0.7, 39.14], [-2.38, 1.49, 38.9], [-5.97, -4.01, 37.84], [-2.18, -4.0, 37.6], [-5.45, -1.82, 37.6], [-4.64, -1.34, 36.13], [-2.99, -4.48, 36.13], [-3.1, -6.21, 36.12], [-2.97, -1.82, 36.13], [-4.67, -4.0, 36.13], [-5.45, -1.82, 34.65], [-2.18, -4.0, 34.65], [-5.97, -4.01, 34.41], [-2.38, 1.49, 33.35], [-2.9, -0.7, 33.11], [-4.73, -5.12, 33.11], [-3.93, -4.64, 31.64], [-3.71, -1.18, 31.64], [-3.82, -2.91, 31.63], [-2.25, -5.12, 31.64], [-5.38, -0.7, 31.64], [-4.87, -5.18, 30.26], [-2.77, -0.68, 30.23], [-2.37, 1.45, 29.88], [-5.84, -3.87, 29.02], [-2.08, -3.83, 28.52], [-5.33, -1.86, 28.73], [-4.93, -1.58, 27.0], [-2.81, -4.66, 27.18], [-5.53, 0.04, 26.75], [-3.16, -1.4, 27.25], [-4.47, -4.9, 27.61], [-5.36, -2.82, 25.91], [-2.68, -3.83, 25.58], [-5.77, -4.96, 26.01], [-1.66, -1.81, 46.52], [-6.59, -5.94, 46.72], [-1.04, 0.12, 46.72], [-3.29, -7.91, 45.27], [-4.35, 2.09, 45.27], [-4.54, 0.39, 45.68], [-7.36, -3.9, 44.95], [-6.03, 2.48, 44.95], [-1.23, 0.46, 43.77], [-3.52, 2.52, 43.77], [-1.66, -1.81, 43.35], [-6.69, -0.71, 42.34], [-7.18, -2.88, 42.06], [-6.21, 1.46, 42.06], [-5.36, 1.96, 40.62], [-8.02, -3.38, 40.62], [-5.26, 3.69, 40.61], [-3.69, 1.48, 40.62], [-3.95, -7.29, 40.62], [-6.17, 1.48, 39.14], [-7.22, -2.9, 39.14], [-6.69, -0.71, 38.9], [-1.66, -1.81, 37.84], [-3.62, 2.6, 37.6], [-1.14, 0.38, 37.6], [-3.21, -7.94, 36.13], [-4.43, 2.12, 36.13], [-4.54, 0.39, 36.12], [-7.28, -4.02, 36.13], [-6.1, 2.6, 36.13], [-1.14, 0.38, 34.65], [-3.62, 2.6, 34.65], [-1.66, -1.81, 34.41], [-6.69, -0.71, 33.35], [-7.22, -2.9, 33.11], [-6.17, 1.48, 33.11], [-5.36, 1.96, 31.64], [-8.02, -3.38, 31.64], [-5.26, 3.69, 31.63], [-3.69, 1.48, 31.64], [-3.95, -7.29, 31.64], [-6.37, 1.51, 30.29], [-7.24, -2.84, 30.18], [-6.68, -0.65, 29.9], [-1.59, -1.68, 28.84], [-4.06, 1.77, 28.78], [-1.15, 0.53, 28.31], [-2.82, -7.84, 27.09], [-4.62, 1.52, 27.16], [-2.11, -6.24, 27.35], [-7.17, -4.41, 27.51], [-6.11, 2.55, 27.05], [-3.13, -7.75, 25.35], [-3.4, 1.83, 25.99], [-1.94, -1.93, 25.74]], "relaxed_positions_A": [[-5.75, -2.8, 7.04], [-4.31, -2.27, 8.01], [-5.75, -1.2, 8.78], [-4.31, -3.48, 9.4], [-5.75, -4.4, 10.21], [-4.31, -0.85, 11.05], [-5.75, -3.05, 11.56], [-4.31, -2.2, 12.41], [-5.75, -1.34, 13.27], [-4.31, -3.54, 13.76], [-5.75, -4.4, 14.61], [-4.31, -0.86, 15.47], [-5.75, -3.06, 15.96], [-4.31, -2.2, 16.81], [-5.75, -1.34, 17.67], [-4.31, -3.54, 18.16], [-5.75, -4.4, 19.01], [-4.31, -0.89, 19.82], [-5.76, -3.09, 20.38], [-4.29, -2.22, 21.17], [-5.72, -1.25, 21.92], [-4.3, -3.36, 22.66], [-5.72, -4.36, 23.16], [-4.21, -0.71, 24.3], [-5.75, 1.6, 7.04], [-4.31, 2.12, 8.01], [-5.75, 3.2, 8.78], [-4.31, 0.92, 9.4], [-5.75, 0.0, 10.21], [-7.19, -5.25, 11.05], [-5.75, 1.34, 11.56], [-4.31, 2.2, 12.41], [-5.75, 3.06, 13.27], [-4.31, 0.86, 13.76], [-5.75, 0.0, 14.61], [-7.19, -5.26, 15.47], [-5.75, 1.34, 15.96], [-4.31, 2.2, 16.81], [-5.75, 3.06, 17.67], [-4.31, 0.86, 18.16], [-5.75, 0.0, 19.01], [-7.2, -5.27, 19.84], [-5.77, 1.3, 20.41], [-4.36, 2.23, 21.22], [-5.74, 3.14, 22.07], [-4.33, 1.0, 22.64], [-5.72, -0.22, 23.4], [-7.05, -5.01, 24.26], [-2.88, -2.8, 7.04], [-1.44, -2.27, 8.01], [-2.88, -1.2, 8.78], [-1.44, -3.48, 9.4], [-2.88, -4.4, 10.21], [-1.44, -0.85, 11.05], [-2.88, -3.05, 11.56], [-1.44, -2.2, 12.41], [-2.88, -1.34, 13.27], [-1.44, -3.54, 13.76], [-2.88, -4.4, 14.61], [-1.44, -0.86, 15.47], [-2.88, -3.06, 15.96], [-1.44, -2.2, 16.81], [-2.88, -1.34, 17.67], [-1.44, -3.54, 18.16], [-2.88, -4.4, 19.01], [-1.43, -0.87, 19.85], [-2.83, -3.09, 20.41], [-1.4, -2.18, 21.3], [-2.88, -1.27, 21.97], [-1.43, -3.43, 22.88], [-2.78, -4.63, 23.67], [-1.49, -0.83, 24.13], [-2.88, 1.6, 7.04], [-4.31, -6.67, 8.01], [-5.75, -5.6, 8.78], [-1.44, 0.92, 9.4], [-2.88, 0.0, 10.21], [-4.31, -5.25, 11.05], [-2.88, 1.34, 11.56], [-4.31, -6.6, 12.41], [-5.75, -5.74, 13.27], [-1.44, 0.86, 13.76], [-2.88, 0.0, 14.61], [-4.31, -5.26, 15.47], [-2.88, 1.34, 15.96], [-4.31, -6.6, 16.81], [-5.75, -5.74, 17.67], [-1.44, 0.86, 18.16], [-2.88, 0.0, 19.01], [-4.31, -5.26, 19.85], [-2.88, 1.32, 20.4], [-4.31, -6.59, 21.21], [-5.76, -5.67, 21.94], [-1.45, 1.05, 22.74], [-2.9, 0.0, 23.27], [-4.44, -5.2, 24.21], [-2.88, -7.2, 7.04], [-7.19, -2.27, 8.01], [-2.88, -5.6, 8.78], [-7.19, -3.48, 9.4], [-2.88, -8.8, 10.21], [-7.19, -0.85, 11.05], [-2.88, -7.45, 11.56], [-7.19, -2.2, 12.41], [-2.88, -5.74, 13.27], [-7.19, -3.54, 13.76], [0.0, 0.0, 14.61], [-7.19, -0.86, 15.47], [-2.88, -7.46, 15.96], [-7.19, -2.2, 16.81], [-2.88, -5.74, 17.67], [-7.19, -3.54, 18.16], [0.0, 0.0, 19.01], [-7.19, -0.88, 19.83], [-2.89, -7.45, 20.38], [-7.21, -2.16, 21.2], [-2.89, -5.65, 22.05], [-7.21, -3.36, 22.61], [-2.85, -8.58, 23.73], [-7.04, -1.09, 24.21], [-5.95, -4.06, 46.47], [-2.25, -3.79, 46.68], [-5.33, -2.13, 46.68], [-4.7, -1.36, 45.22], [-2.88, -4.57, 45.22], [-3.08, -6.26, 45.63], [-3.02, -1.75, 44.91], [-4.56, -4.17, 44.91], [-5.52, -1.79, 43.73], [-2.06, -4.13, 43.73], [-5.95, -4.06, 43.31], [-2.35, 1.44, 42.3], [-2.84, -0.74, 42.02], [-4.75, -5.19, 42.02], [-3.9, -4.69, 40.58], [-3.68, -1.24, 40.58], [-3.79, -2.96, 40.57], [-2.22, -5.18, 40.58], [-5.36, -0.75, 40.58], [-4.71, -5.17, 39.1], [-2.88, -0.75, 39.1], [-2.35, 1.44, 38.86], [-5.95, -4.06, 37.8], [-2.16, -4.05, 37.56], [-5.43, -1.87, 37.56], [-4.62, -1.39, 36.08], [-2.96, -4.54, 36.08], [-3.08, -6.26, 36.08], [-2.94, -1.88, 36.08], [-4.64, -4.05, 36.08], [-5.43, -1.87, 34.61], [-2.16, -4.05, 34.61], [-5.95, -4.06, 34.37], [-2.35, 1.44, 33.31], [-2.88, -0.75, 33.07], [-4.71, -5.17, 33.07], [-3.9, -4.69, 31.59], [-3.68, -1.24, 31.59], [-3.79, -2.96, 31.59], [-2.22, -5.18, 31.59], [-5.36, -0.75, 31.59], [-4.84, -5.24, 30.22], [-2.75, -0.74, 30.19], [-2.34, 1.39, 29.85], [-5.81, -3.93, 28.99], [-2.09, -3.87, 28.5], [-5.29, -1.92, 28.69], [-4.9, -1.65, 26.97], [-2.78, -4.71, 27.16], [-5.52, -0.03, 26.73], [-3.13, -1.44, 27.2], [-4.45, -4.98, 27.58], [-5.34, -2.89, 25.88], [-2.66, -3.88, 25.55], [-5.75, -5.04, 25.98], [-1.63, -1.86, 46.47], [-6.56, -5.99, 46.68], [-1.02, 0.06, 46.68], [-3.26, -7.96, 45.22], [-4.32, 2.03, 45.22], [-4.51, 0.34, 45.63], [-7.33, -3.95, 44.91], [-6.0, 2.43, 44.91], [-1.21, 0.4, 43.73], [-3.5, 2.47, 43.73], [-1.63, -1.86, 43.31], [-6.67, -0.76, 42.3], [-7.15, -2.94, 42.02], [-6.19, 1.41, 42.02], [-5.34, 1.91, 40.58], [-8.0, -3.44, 40.58], [-5.23, 3.64, 40.57], [-3.66, 1.42, 40.58], [-3.92, -7.35, 40.58], [-6.15, 1.43, 39.1], [-7.19, -2.95, 39.1], [-6.67, -0.76, 38.86], [-1.64, -1.86, 37.8], [-3.6, 2.55, 37.56], [-1.11, 0.33, 37.56], [-3.18, -7.99, 36.08], [-4.4, 2.06, 36.08], [-4.51, 0.34, 36.08], [-7.26, -4.08, 36.08], [-6.08, 2.55, 36.08], [-1.11, 0.33, 34.61], [-3.6, 2.55, 34.61], [-1.63, -1.86, 34.37], [-6.67, -0.76, 33.31], [-7.19, -2.95, 33.07], [-6.15, 1.43, 33.07], [-5.34, 1.91, 31.59], [-8.0, -3.44, 31.59], [-5.23, 3.64, 31.59], [-3.66, 1.42, 31.59], [-3.92, -7.35, 31.59], [-6.32, 1.46, 30.23], [-7.21, -2.89, 30.14], [-6.66, -0.7, 29.86], [-1.56, -1.73, 28.8], [-4.01, 1.73, 28.71], [-1.11, 0.49, 28.27], [-2.78, -7.87, 27.06], [-4.59, 1.45, 27.12], [-2.06, -6.28, 27.33], [-7.15, -4.46, 27.47], [-6.08, 2.49, 27.01], [-3.12, -7.74, 25.32], [-3.41, 1.75, 25.9], [-1.9, -1.99, 25.69]], "largest_force_eV_per_A": 0.138}, "run_times": ["structure search with the learned potential PET-MAD and D3 (230 atoms): 588 s on 16 vCPUs (Intel Xeon).", "r²SCAN+rVV10 potentials and edges of a bulk crystal in our DFT code, 2 runs (6 to 11 atoms): 4 to 6 s each on 16 vCPUs (AMD EPYC).", "HSE06 band edges of a bulk crystal in our DFT code, 2 runs (6 to 11 atoms): 5 to 14 s each on 16 vCPUs (AMD EPYC, Intel Xeon).", "r²SCAN+rVV10 relaxation of a slab in our DFT code, 3 runs (110 to 230 atoms): 91 to 1,047 s each on 16 vCPUs (AMD EPYC, Intel Xeon).", "r²SCAN+rVV10 single point of a slab in our DFT code (230 atoms): 333 s on 60 vCPUs (Intel Xeon).", "r²SCAN+rVV10 single point of a slab in our DFT code, 2 runs (110 to 120 atoms): 132 to 262 s each on 16 vCPUs (Intel Xeon)."]}